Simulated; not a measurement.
{"title": "Ordered monolayers of R–NH₂ (R = 1H,1H,2H,2H-perfluorodecyl) on bare θ-TaN(0001), ending in Ta", "method": "Plane-wave PAW DFT in VASP 6.6.1, at 0 K with no vibrations. rev-vdW-DF2 relaxed the structures, and r²SCAN+rVV10, optB88-vdW and BEEF-vdW are single points on those. The three vdW-DFs use VASP's recommended PAW datasets at 500 eV, and r²SCAN+rVV10 harder ones at 600 eV. The single points have real-space projectors, a dipole correction and on a metal a finer mesh of k-points than the relaxations. Smearing is Gaussian, of 0.15 eV on a metal and otherwise 0.03, and energies are extrapolated to none. At each density, rigid molecules with extended chains were packed from random starts, the learned potential PET-MAD-S with D3 relaxed and varied the best of those, and DFT relaxed the lowest few. The free molecule is the lowest of up to four conformers, with its chain extended.", "known_errors": "This kind of calculation missed our marks against measured monolayers, each of which was compared at its measured density, or else at the one with the lowest energy per molecule. For 33 layers the change of work function was off by 0.5 to 0.6 eV (69 to 87%, by the functional), mostly too negative, which is about as poor as guessing one value. Only 8 of those were measured from a clean face, and there rev-vdW-DF2 was off by 0.4 eV (56%). The tilts of 22 were off by 23° (109%), mostly too large. The thicknesses of 13 were off by 18%, and the densities of 18 by 19%, both mostly too small. The energies are unchecked. A second, harder search of 55 random layers found a packing over 0.1 eV lower for 3 of them, by up to 0.3 eV (16%). It moved their changes of work function, which depend strongly on the packing, by about 0.14 eV (12%) on average, and by up to 1.6 eV. Finer k-points moved 16 layers' energies by at most 0.02 eV (0.3% on average). The layer is a perfect crystal with at most three molecules in its cell, on a flat face. So small a cell can space the heads unevenly, which overstates a layer's crowding. A real layer has disordered chains, domains and pinholes, and may rebuild the face, as thiolates do on Cu, Ag and Au by binding adatoms. The search started from the stated form of the head, with acidic protons free to move, so another form may be lower. No barrier to forming the layer, or to its falling apart, was calculated. The energies leave out the entropy that a gas loses on binding, and any solvent, so they don't by themselves say which density forms. ", "face": {"name": "bare θ-TaN(0001), ending in Ta", "made": "The slab was cut from the bulk crystal, with 7 atomic layers, and Ta outermost on both sides. The lowest 3 are held at the bulk's places. It keeps the lattice constants of r²SCAN+rVV10, and was relaxed again in each layer's own cell.", "caveat": "θ-TaN has the structure of WC, and isn't the usual hexagonal phase, ε. Barrier films are mostly cubic or amorphous.", "known_error": "The values are for the face as it was prepared, unless a doubt says otherwise."}, "molecule": {"formula": "C₁₀H₆F₁₇N", "smiles": "NCCC(F)(F)C(F)(F)C(F)(F)C(F)(F)C(F)(F)C(F)(F)C(F)(F)C(F)(F)F", "R": "1H,1H,2H,2H-perfluorodecyl"}, "equation": "R–NH₂ → RNH₂*", "notation": "* marks what is on the face, and a negative energy is downhill from the clean face and the gas. A tilt is from the face's normal, and the thickness runs from the clean face's highest atom to each molecule's highest, both other than H, and is averaged over the cell's molecules. The change of work function is that of the vacuum level over the face, against that under the slab.", "layers": [{"molecules_per_nm²": 3.84, "area_per_molecule_Å²": 26.0, "molecules_in_the_cell": 2, "k_points": "4×8", "energy_per_area_in_rev-vdW-DF2_eV_per_nm²": -7.2, "work_function_of_the_clean_slab_eV": {"rev-vdW-DF2": 5.29, "r²SCAN+rVV10": 5.24, "optB88-vdW": 5.26, "BEEF-vdW": 5.25}, "tilt_of_each_tail_degrees": [16, 17], "thickness_Å": 15.5, "gauche_bonds_within_the_cell's_tails": 0, "each_molecule's_bonds_to_the_face_Å": ["N–Ta 2.33", "N–Ta 2.31"], "packings_relaxed_with_the_potential": 80, "DFT's_other_packings_above_it_eV_per_molecule": [0.0, 0.12]}, {"molecules_per_nm²": 3.36, "area_per_molecule_Å²": 29.7, "molecules_in_the_cell": 1, "k_points": "8×8", "energy_per_area_in_rev-vdW-DF2_eV_per_nm²": -6.5, "work_function_of_the_clean_slab_eV": {"rev-vdW-DF2": 5.26, "r²SCAN+rVV10": 5.25, "optB88-vdW": 5.26, "BEEF-vdW": 5.26}, "tilt_of_each_tail_degrees": [32], "thickness_Å": 14.1, "gauche_bonds_within_the_cell's_tails": 0, "each_molecule's_bonds_to_the_face_Å": ["N–Ta 2.34"], "packings_relaxed_with_the_potential": 77, "DFT's_other_packings_above_it_eV_per_molecule": [0.02, 0.02]}, {"molecules_per_nm²": 2.69, "area_per_molecule_Å²": 37.2, "molecules_in_the_cell": 1, "k_points": "6×9", "energy_per_area_in_rev-vdW-DF2_eV_per_nm²": -5.0, "work_function_of_the_clean_slab_eV": {"rev-vdW-DF2": 5.29, "r²SCAN+rVV10": 5.24, "optB88-vdW": 5.27, "BEEF-vdW": 5.25}, "tilt_of_each_tail_degrees": [50], "thickness_Å": 11.7, "gauche_bonds_within_the_cell's_tails": 0, "each_molecule's_bonds_to_the_face_Å": ["N–Ta 2.34"], "packings_relaxed_with_the_potential": 80, "DFT's_other_packings_above_it_eV_per_molecule": [0.0, 0.01]}], "between_the_densities": {"molecules_per_nm²_with_the_lowest_energy_per_molecule": {"rev-vdW-DF2": 3.36, "r²SCAN+rVV10": 3.36, "optB88-vdW": 3.36, "BEEF-vdW": 3.36}, "one_density_is_within_0.05_eV_of_the_lowest_in_every_method": true, "note": "An added molecule's energy is a small difference between two layers, which magnifies their errors several times."}, "structure_of_one_layer": {"molecules_per_nm²": 3.36, "cell_Å": [[5.075, 2.93, 0.0], [-5.075, 2.93, 0.0], [0.0, 0.0, 42.0]], "atoms_Å": ["Ta 0.00 2.93 1.00 held", "N 0.85 4.39 2.44 held", "Ta 0.00 2.93 3.88 held", "N 0.85 4.39 5.33", "Ta 0.00 2.93 6.78", "N 0.85 4.40 8.20", "Ta -0.01 2.92 9.65", "Ta 2.54 1.47 1.00 held", "N 3.38 2.93 2.44 held", "Ta 2.54 1.47 3.88 held", "N 3.38 2.93 5.33", "Ta 2.54 1.47 6.79", "N 3.38 2.92 8.21", "Ta 2.54 1.47 9.77", "Ta -2.54 1.47 1.00 held", "N -1.69 2.93 2.44 held", "Ta -2.54 1.47 3.88 held", "N -1.69 2.93 5.33", "Ta -2.54 1.46 6.78", "N -1.70 2.94 8.20", "Ta -2.52 1.47 9.65", "Ta 0.00 0.00 1.00 held", "N 0.85 1.47 2.44 held", "Ta 0.00 0.00 3.88 held", "N 0.85 1.47 5.33", "Ta 0.00 -0.00 6.78", "N 0.86 1.47 8.21", "Ta -0.01 0.01 9.65", "N -2.61 4.36 12.10", "C -3.06 5.58 12.81", "C -3.34 5.39 14.30", "C -3.75 6.72 14.91", "F -4.82 7.26 14.21", "F -2.71 7.63 14.81", "C -4.18 6.61 16.41", "F -5.35 5.90 16.43", "F -3.22 5.90 17.08", "C -4.40 7.97 17.15", "F -3.19 8.60 17.26", "F -5.23 8.76 16.39", "C -5.03 7.83 18.59", "F -6.29 7.31 18.46", "F -4.26 6.96 19.31", "C -5.14 9.19 19.39", "F -5.90 10.05 18.64", "F -3.89 9.70 19.54", "C -5.80 9.06 20.81", "F -5.05 8.19 21.56", "F -7.06 8.55 20.67", "C -5.90 10.41 21.60", "F -4.65 10.93 21.76", "F -6.66 11.29 20.87", "C -6.55 10.31 23.01", "F -5.84 9.49 23.82", "F -6.57 11.55 23.56", "F -7.82 9.85 22.94", "H -3.25 3.57 12.28", "H -1.67 4.08 12.40", "H -3.97 5.94 12.30", "H -2.28 6.35 12.64", "H -4.16 4.67 14.46", "H -2.45 5.02 14.84"]}, "run_times": ["rev-vdW-DF2 relaxation of a molecule in VASP, with the learned potential PET-MAD-S choosing the steps, 2 runs (34 atoms): 573 to 950 s each on 32 vCPUs (AMD EPYC, Intel Xeon).", "single points of a molecule in VASP, in rev-vdW-DF2, optB88-vdW, BEEF-vdW (34 atoms): 1,063 s on 32 vCPUs (AMD EPYC).", "single points of a molecule in VASP, in r²SCAN+rVV10 (34 atoms): 461 s on 32 vCPUs (AMD EPYC).", "search over packings with the learned potential PET-MAD-S and D3 (117 atoms): 642 s on 32 vCPUs (AMD EPYC).", "rev-vdW-DF2 relaxation in VASP, with the learned potential PET-MAD-S choosing the steps, 9 runs (62 to 117 atoms): 3,213 to 14,486 s each on 32 vCPUs (AMD EPYC, Intel Xeon).", "rev-vdW-DF2 relaxation in VASP, with the learned potential PET-MAD-S choosing the steps, 7 runs (28 to 49 atoms): 1,376 to 2,433 s each on 16 vCPUs (AMD EPYC).", "single points in VASP, in rev-vdW-DF2, optB88-vdW, BEEF-vdW, 4 runs (62 to 117 atoms): 2,430 to 4,754 s each on 32 vCPUs (AMD EPYC, Intel Xeon).", "single points in VASP, in r²SCAN+rVV10, 6 runs (28 to 117 atoms): 2,602 to 16,637 s each on 32 vCPUs (AMD EPYC, Intel Xeon).", "single points in VASP, in rev-vdW-DF2, with spin, 3 runs (62 to 117 atoms): 1,089 to 1,951 s each on 32 vCPUs (AMD EPYC).", "single points in VASP, in rev-vdW-DF2, optB88-vdW, BEEF-vdW, 4 runs (28 to 49 atoms): 1,709 to 3,958 s each on 16 vCPUs (AMD EPYC, Intel Xeon).", "search over packings with the learned potential PET-MAD-S and D3, 2 runs (62 to 69 atoms): 222 to 308 s each on 16 vCPUs (Intel Xeon)."]}